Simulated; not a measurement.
{"property": "local vibrational modes of a defect", "host": "4H-SiC", "formula": "SiC", "defect": "vanadium (V, which isn't a vacancy) on a site of Si paired with an interstitial C", "symbol": "V_Si–C_i", "charge": "-1", "space_group_of_the_host": "P6_3mc", "series": ["Local modes of an interstitial C paired with another defect, in 4H-SiC", "Local modes of V_Si–C_i in 4H-SiC, by charge", "Local modes of V_Si–C_i(-1) across hosts"], "method": "Every value is calculated by DFT, and not measured, in the plane-wave PAW program VASP 6.6.1, and is in the meta-GGA r²SCAN unless it's under another method's name. The cell has 96 sites, on the lattice of r²SCAN in our DFT code, with one mean-value k-point, a cutoff of 500 eV and the PAW files C_GW_new, Si and V_sv_GW. Its charge has a uniform background, and its forces no correction for that. Each run began with a rough one in PBEsol, from neutral atoms, whose mismatch in charge can set off a BRMIX warning there. The form and spin that it starts from were the lowest at this charge in HSE06, in a search of many sites, shapes and spins in our DFT code, on an earlier build, in which this charge is stable for some Fermi levels. That leaves out states whose carrier spreads into the host's bands. Such a search misses a lower form in about 4% of cases. r²SCAN relaxed that start, and moved the light atom (C#1) by ±0.02 Å along three axes. The other force constants began as the perfect supercell's in r²SCAN, with guessed springs for new bonds. Those that a local mode needs were then calculated, by further moves along it, until at least 95% of it lay along calculated moves. That analysis is by our own code. To compare methods, the screened hybrid HSE06 and the GGAs PBEsol and RPBE were each set to relax the defect in that cell, and to move it there along the highest of those modes, up to three (only the highest of a degenerate set), allowing for a small change in their shape. All keep that one lattice. Each method's own would change its values. There is no dispersion term, spin–orbit coupling, temperature or zero-point expansion of the lattice.", "lab_check": "For modes of heavier atoms, r²SCAN passed a check against 45 measured lines in semiconductors, with none in an oxide. It found no mode for one. Its harmonic values of the rest were 2.0% off on average and 9% at worst, and its changes between defects in one host were 8% off, with the right sign in 269 of the 270 that were over 3%. HSE06 was about 2% off, and PBEsol and RPBE 3 to 4% too low. Over both H and heavier atoms, 45 isotope shifts were 4.6% off. Most of the measured lines were read in abstracts, reviews and tables, and no mode in a gap of the host's bands was among them.", "known_error": "In 95 defects in oxides, nitrides and other crystals with wide gaps, a cell of about twice this size changed local modes by 0.5% on average and 2.6% at most, but for one that relaxed otherwise. A 2×2×2 k-mesh changed those of about 120 defects by 0.2% on average and 3% at most. Harder PAW files at 950 eV changed 115 defects' modes by 0.5% on average and 7% at most. Moving every atom changed three defects' by at most 0.2%. A mode near a band's edge can count as local in one cell and not in another, and one can be missed if it's weakly localised, above all in a gap, or if it lies mostly on a displaced neighbour. Under 1,000 cm⁻¹ HSE06's values, which come from its forces, are now and then rough. ", "definitions": "A local mode here lies outside the perfect crystal's phonon bands (over 1% above their top, or in a gap and 2.5% clear of them), and has at least 30% of its kinetic energy on the light atoms and their neighbours. The defect's other atoms may have modes of their own, which are given apart, and only where they were calculated and lie over 2% above the bands. The point group is that of the atoms within about 3 Å of the defect, to 0.05 Å. Modes that it makes degenerate are given as one, at their mean, since the cell's shape and its k-points can split them, and can lower the point group too. Wavenumbers are harmonic unless they're called anharmonic, and are for each element's commonest isotope. Whether a mode shows in infrared absorption or Raman scattering isn't calculated. A light atom's force constants and own wavenumbers are with every other atom held, along its three principal axes, and aren't lines of a spectrum. Its quartiles are those of the wavenumbers among which its kinetic energy along that axis is shared once all atoms move. Inside the host's bands these are rough, since they rest mostly on the perfect crystal's force constants, and are no sharp lines. A small v is a vacancy.", "structure_in_r²SCAN": {"shape": "One V lies 0.65 Å from a 4-fold site of Si, with 5 C at 1.62 to 2.46 Å. One C lies 0.92 Å from a 4-fold site of C, with 1 C at 1.38 Å and 1 V at 1.62 Å. Those two atoms are 1.62 Å apart.", "point_group": "C3v", "atoms_Å": {"C#1": "0.000 0.000 0.000", "C#2": "-0.004 0.003 1.383", "V#3": "-0.004 0.000 -1.624"}, "largest_force_left_eV/Å": 0.004}, "electrons_in_r²SCAN": {"net_spin_μB": 0, "least_gap_within_one_spin_at_the_k_point_eV": 1.67, "energies_of_other_net_spins_above_it_unrelaxed_eV": {"2 μB": 1.44}}, "top_of_the_host's_phonon_bands_in_r²SCAN": "956 cm⁻¹, from the force constants of a perfect cell of 160 sites. Those lack the long-range field of the longest longitudinal optical waves, which may lie higher, or in a gap. Without that field a gap among the optical bands can also close, and a mode in it then isn't listed.", "local_modes": [{"r²SCAN_wavenumber_cm⁻¹": 1562, "degeneracy": 1, "lies": "63% above the host's phonon bands", "motion": "C#1 moves to and fro between C#2 and V#3, lengthening one distance as it shortens the other: an asymmetric stretch.", "shares_of_its_kinetic_energy": {"C#1": 0.71, "C#2": 0.26, "V#3": 0.03}, "moves_for_a_longest_of_1": {"C#1": "0.00 0.00 -1.00", "C#2": "0.00 0.00 0.60", "V#3": "0.00 0.00 0.09"}, "changes_of_bonds_with_those_moves": {"C#1–C#2": 1.6, "C#1–V#3": -1.09}, "direction_of_C#1's_move": "0° from the c axis", "isotopes_in_r²SCAN": [{"change": "¹³C in place of ¹²C at C#1", "wavenumber_cm⁻¹": 1519, "shift_cm⁻¹": -43.3}, {"change": "¹³C in place of ¹²C at C#2", "wavenumber_cm⁻¹": 1546, "shift_cm⁻¹": -15.4}], "by_method_cm⁻¹": {"r²SCAN": 1562, "HSE06": 1585, "PBEsol": 1535, "RPBE": 1531}, "methods'_range_as_%_of_their_mean": 3.4}], "light_atoms_in_r²SCAN": [{"atom": "C#1", "neighbours_Å": {"C#2": 1.383, "V#3": 1.624}, "angle_between_them_°": 180, "principal_axes": [{"axis": "0.00 0.00 1.00", "force_constant_eV/Å²": 81.9, "own_wavenumber_cm⁻¹": 1362, "quartiles_cm⁻¹": [880, 1560, 1560]}, {"axis": "0.48 0.88 0.00", "force_constant_eV/Å²": 8.85, "own_wavenumber_cm⁻¹": 448, "quartiles_cm⁻¹": [400, 460, 460]}, {"axis": "0.88 -0.48 0.00", "force_constant_eV/Å²": 8.73, "own_wavenumber_cm⁻¹": 445, "quartiles_cm⁻¹": [390, 460, 460]}]}], "bonds_by_method_Å": {"C#1–C#2": {"r²SCAN": 1.383, "HSE06": 1.383, "PBEsol": 1.386, "RPBE": 1.389}}, "host_crystal": {"primitive_cell_Å": ["3.0779 0.0000 0.0000", "-1.5390 2.6655 0.0000", "0.0000 0.0000 10.0772"], "supercell_matrices": {"96 sites": [[4, 2, 0], [-2, 2, 0], [1, 2, 1]]}}, "run_times": ["r²SCAN relaxation, force constants and local modes, in VASP, in the small cell (97 atoms): 573 s on 16 vCPUs (AMD EPYC).", "HSE06 relaxation and displacements, in VASP, in the small cell (97 atoms): 1,371 s on 32 vCPUs (AMD EPYC).", "PBEsol relaxation and displacements, in VASP, in the small cell (97 atoms): 171 s on 16 vCPUs (AMD EPYC).", "RPBE relaxation and displacements, in VASP, in the small cell (97 atoms): 181 s on 16 vCPUs (AMD EPYC).", "r²SCAN single point at another spin, in VASP, in the small cell (97 atoms): 182 s on 16 vCPUs (AMD EPYC)."]}